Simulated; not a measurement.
{"formula": "LaB12H12", "space_group": "P31c", "property": "band gap", "method": {"name": "HSE06, without phonons or spin–orbit coupling", "program": "dft", "known_error": "We have no test on such magnets, and in our tests on 44 magnetic insulators of 3d metals HSE06 missed the measured gap by 0.7 eV on average."}, "notes": ["The remaining notes are on the crystal's structure and ground state.", "r²SCAN can choose the wrong magnetic order, or give one to a crystal that really has none."], "caution": "The crystal's structure or ground state is in some doubt; see the notes after the results.", "values": {"band_gap_eV": 0.51, "gap_type": "direct", "valence_top_at": "Γ", "conduction_bottom_at": "Γ", "least_direct_gap_eV": 0.51, "sizes_of_the_largest_moments_within_atomic_spheres_μB": {"La": 0.27}}, "structure": {"cell": {"a": 7.109, "c": 11.198}, "sites": [["La", "2b", "1/3", "2/3", -0.0167], ["B", "6c", 0.0775, 0.4681, 0.3441], ["B", "6c", 0.1331, 0.723, 0.4013], ["B", "6c", 0.1742, 0.5414, 0.492], ["B", "6c", 0.2112, 0.7037, 0.2528], ["H", "6c", 0.0078, 0.7718, 0.9226], ["H", "6c", 0.0651, 0.4535, 0.578], ["H", "6c", 0.1225, 0.7313, 0.169], ["H", "6c", 0.1044, 0.4347, 0.8174]], "relaxed_in": "r²SCAN", "starting_structure": "a guess, made by putting other elements into another crystal's structure, and relaxing or resizing it with learned potentials"}, "ground_state": {"method": "r²SCAN", "program": "dft", "energy_above_hull_meV_per_atom": 0, "band_gap_eV": 0.08, "magnetic_order": "ferromagnetic", "kind_of_order_is_decided_in_this_method": false}, "notes_on_the_results": {"notes": ["Both edges belong to the majority spin.", "The remaining notes are on the crystal's structure and ground state.", "The magnetic order is undecided, since the lowest states are too close to rank with confidence."]}, "run_times": {"this_property": ["HSE06 single point with band energies, 2 runs (50 atoms, 18 k-points, bands at 3 k-points, spin-polarised): 65 to 99 s each on 16 vCPUs (AMD EPYC)."]}}